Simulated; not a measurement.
{"formula": "CmF3", "space_group": "P6_3/mmc", "property": "Bader charges", "method": {"name": "r²SCAN, with Bader's analysis of the density", "program": "our DFT code", "known_error": "In our tests on over 100 crystals, our DFT code's and VASP's mean charges of an element differed by 0.01 e in the median, and by about 0.3 e at most, in perchlorates, where our DFT code's match a calculation with all the electrons."}, "notes": ["A Bader charge is not an oxidation state: in a salt it's usually smaller, and in an alloy it also counts how the atoms share the space.", "Our own script averages the atoms' charges, and gives any maximum of the density on a bond between two like atoms of a non-metal or metalloid to those atoms.", "The values leave out spin–orbit coupling.", "The remaining notes are on the crystal's structure and ground state.", "Nearly all the compounds of Cm from which the hull is built are copies of like elements' compounds, so a missing competing phase is likelier than usual.", "The gap of a halide in r²SCAN is typically 25 to 35% too narrow, by our tests.", "With spin–orbit coupling a gap in r²SCAN is usually too narrow, so it needn't be nearer the real one than the gap without.", "r²SCAN can choose the wrong magnetic order, or give one to a crystal that really has none."], "caution": "The crystal's structure or ground state is in some doubt; see the notes after the results.", "values": {"mean_charges_e": {"Cm": 2.38, "F": -0.79}, "mean_basin_volumes_Å3": {"Cm": 15.7, "F": 11.9}}, "structure": {"cell": {"a": 4.063, "c": 7.209}, "sites": [["Cm", "2c", "1/3", "2/3", 0.25], ["F", "2b", 0, 0, 0.25], ["F", "4f", "1/3", "2/3", 0.5795]], "relaxed_in": "r²SCAN", "starting_structure": "a guess, made by putting other elements into another crystal's structure, with its cell estimated from like compounds, by learned potentials and a fit to DFT's volumes"}, "ground_state": {"method": "r²SCAN", "program": "our DFT code", "energy_above_hull_meV_per_atom": 34, "magnetic_order": "ferromagnetic", "kind_of_order_is_decided_in_this_method": false}, "notes_on_the_results": {"notes": ["The remaining notes are on the crystal's structure and ground state.", "The crystal lies 34 meV per atom above another structure of this formula, one built by analogy with a form of SmF₃, in space group Pnma.", "The magnetic order is undecided, since the lowest states are too close to rank with confidence.", "The gap depends on the order: in r²SCAN and on the same k-points, another state, with opposed spins and no net moment, has a gap that is 0.16 eV wider."]}, "run_times": {"this_property": ["Our DFT code, r²SCAN single point with Bader charges (8 atoms, 864 k-points, spin-polarised): 73 s on 4 vCPUs (Intel Xeon)."]}}